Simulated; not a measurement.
{"formula": "Cs2KGdI6", "space_group": "Fm-3m", "property": "magnetic ordering temperature, exchange couplings and magnons", "method": {"name": "r²SCAN+rVV10 fit to collinear orders' energies, with a classical Monte Carlo", "program": "The DFT code and UppASD 6.0.2", "known_error": "Our tests had too few crystals with such spins to give its error."}, "notes": ["These values belong to the calculated collinear order, which may well not be the real one, and another order would have others.", "The couplings are from the energies of collinear orders, with the relaxed crystal held. 8 runs were made, in cells of up to 40 atoms. The k-meshes have 6 to 18 points.", "The values leave out spin–orbit coupling.", "The remaining notes are on the crystal's structure and ground state.", "The gap of a halide in r²SCAN+rVV10 is typically 25 to 35% too narrow, by our tests.", "With spin–orbit coupling a gap in r²SCAN+rVV10 is usually too narrow, so it needn't be nearer the real one than the gap without.", "r²SCAN+rVV10 can choose the wrong magnetic order, or give one to a crystal that really has none."], "caution": "Some of these results are doubtful; see the notes after them.", "values": {"curie_temperature_K": null}, "structure": {"cell": {"a": 12.562}, "sites": [["Cs", "8c", 0.25, 0.25, 0.25], ["K", "4a", 0, 0, 0], ["Gd", "4b", 0.5, 0.5, 0.5], ["I", "24e", 0.2599, 0, 0]], "relaxed_in": "r²SCAN+rVV10", "starting_structure": "a guess, made by putting other elements into another crystal's structure, and relaxing or resizing it with learned potentials"}, "ground_state": {"method": "r²SCAN+rVV10", "program": "dft", "energy_above_hull_meV_per_atom": 49, "magnetic_order": "ferromagnetic", "kind_of_order_is_decided_in_this_method": false}, "notes_on_the_results": {"notes": ["The fit is too poor for any of the figures below to be given as a value. Such a misfit comes from couplings of more than two spins, from orbitals that are filled differently in different orders, or from longer couplings than could be fitted.", "They are fitted to E = −Σ J e·e over pairs of unit vectors, so a positive J favours parallel spins. There is 1 coupling, out to 8.9 Å, which takes in those of longer bonds. The fit misses the energies by 0.01 meV per spin, where those energies span 0.05 meV per spin. The spins are Gd 7.0 μB, by the orders' net moments.", "No coupling reaches 0.01 meV, so its spins are as good as free, and there are no values.", "The remaining notes are on the crystal's structure and ground state.", "The magnetic order is undecided, since the lowest states are too close to rank with confidence. The spins lie 8.9 Å or more apart and hardly couple, so they would be paramagnetic at all but the lowest temperatures."]}, "run_times": {"this_property": ["r²SCAN+rVV10 single point, 8 runs (spin-polarised): from 16 s (20 atoms, 16 k-points) to 45 s (40 atoms, 6 k-points) on 16 vCPUs, summing to 4.1 min."]}}